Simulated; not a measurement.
{"formula": "RaPb(BO3)2", "space_group": "R-3", "property": "Bader charges", "method": {"name": "r²SCAN, with Bader's analysis of the density", "program": "our DFT code", "known_error": "In our tests on over 100 crystals, our DFT code's and VASP's mean charges of an element differed by 0.01 e in the median, and by about 0.3 e at most, in perchlorates, where our DFT code's match a calculation with all the electrons."}, "notes": ["A Bader charge is not an oxidation state: in a salt it's usually smaller, and in an alloy it also counts how the atoms share the space.", "Our own script averages the atoms' charges, and gives any maximum of the density on a bond between two like atoms of a non-metal or metalloid to those atoms.", "The values leave out spin–orbit coupling.", "The remaining notes are on the crystal's structure and ground state.", "Nearly all the compounds of Ra from which the hull is built are copies of like elements' compounds, so a missing competing phase is likelier than usual.", "The gap in r²SCAN is typically 20 to 30% too narrow, by our tests."], "values": {"mean_charges_e": {"Ra": 1.73, "Pb": 2.27, "B": 2.41, "O": -1.47}, "mean_basin_volumes_Å3": {"Ra": 28.7, "Pb": 13.6, "B": 1.7, "O": 16.1}}, "structure": {"cell": {"a": 5.152, "c": 18.582}, "sites": [["Ra", "3a", 0, 0, 0], ["Pb", "3b", 0, 0, 0.5], ["B", "6c", 0, 0, 0.2312], ["O", "18f", 0.044, 0.4297, 0.9022]], "relaxed_in": "r²SCAN", "starting_structure": "a guess, made by putting other elements into another crystal's structure, with its cell estimated from like compounds, by learned potentials and a fit to DFT's volumes"}, "ground_state": {"method": "r²SCAN", "program": "our DFT code", "energy_above_hull_meV_per_atom": 0, "magnetic_order": "none"}, "run_times": {"this_property": ["Our DFT code, r²SCAN single point with Bader charges (10 atoms, 245 k-points): 19 s on 4 vCPUs (Intel Xeon)."]}}